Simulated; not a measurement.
{"series": "Wet etching by HF₂⁻ with NH₄⁺, with 3 further water molecules: Si–SiH₃, with H or OH on the centre", "what_changes": "the number of OH groups on the centre", "about": "These values are gathered from the members' own records, and the series may have further members that aren't given here. A pair of members is compared in the methods that have both. The methods disagree on it if two put it in opposite orders, each by more than any stated margin, and it's otherwise too close to tell if one is within that margin. Signs are counted likewise. A percentage is null where the mean size is within the margin. Agreement between methods doesn't show that they're right.", "quantities": [{"quantity": "the free-energy barrier at 25 °C, in kJ/mol, as the largest rise from the separate reactants, their complex or an intermediate", "methods_and_checks": ["Each cluster is a free molecule, whose name gives the bond that breaks after a dash, or as atoms 1 and 2 of its SMILES, and one step's rate isn't a film's etch rate. The functionals' values are def2-TZVPD single points by PySCF 2.15.1, in SMD water unless another continuum is named, on B3LYP-D4's structures, which a learned potential proposed, and with B3LYP-D4's vibrations. Any CCSD(T) is Psi4 1.11's DLPNO, with MP2's correction to the basis limit and ωB97M-V's solvation. The separate reactants are the cluster alone, and the etchant with its waters, each at 1 mol/L but for water, which is pure. Every method's barrier is along the path whose top is the lowest found by ωB97M-V, though it may start from a minimum beside that path, and every method's highest free energy is on that same path, which needn't be the lowest by the other methods. These calculations missed their check against measurements. ωB97M-V's barriers are 13 kJ/mol (17%) off on average for molecules in water, and order 49 of 53 clearly different pairs rightly, but its differences are about as far off as the measured ones are large. Against films' etch rates it's 27 kJ/mol (30%) off for Si, Ge and their compounds, and 44 (54%) too low for metals' oxides. It orders only 24 of 35 clear pairs of films rightly, and wrongly makes nitride faster than silica in dilute HF, and Ge slower than Si in H₂O₂.", "The etchant's parts start together, and the cost of bringing them together from a dilute bath is left out."], "members": [{"member": "SiH₃–SiH₃", "note": "Associative. Its zero leaves out the coming together of HF₂⁻ and NH₄⁺ from a dilute bath, whose free energy is +11 kJ/mol by ωB97M-V at 1 mol/L, from three waters round each.", "ωB97M-V": 103.0, "PBE0-D3(BJ)": 104.6, "r²SCAN-D4": 104.6, "LC-ωPBE-D3(BJ)": 114.7, "CCSD(T)": 109.3, "ωB97M-V in C-PCM": 107.9}, {"member": "SiH₂(OH)–SiH₃", "note": "Associative. Its zero leaves out the coming together of HF₂⁻ and NH₄⁺ from a dilute bath, whose free energy is +11 kJ/mol by ωB97M-V at 1 mol/L, from three waters round each. Its record lists a doubt.", "ωB97M-V": 72.7, "PBE0-D3(BJ)": 78.1, "r²SCAN-D4": 70.9, "LC-ωPBE-D3(BJ)": 90.4, "CCSD(T)": 80.1, "ωB97M-V in C-PCM": 79.5}, {"member": "SiH(OH)₂–SiH₃", "note": "Associative. Its zero leaves out the coming together of HF₂⁻ and NH₄⁺ from a dilute bath, whose free energy is +11 kJ/mol by ωB97M-V at 1 mol/L, from three waters round each.", "ωB97M-V": 58.9, "PBE0-D3(BJ)": 59.9, "r²SCAN-D4": 55.5, "LC-ωPBE-D3(BJ)": 78.4, "CCSD(T)": 66.7, "ωB97M-V in C-PCM": 56.9}, {"member": "Si(OH)₃–SiH₃", "note": "Associative. Its zero leaves out the coming together of HF₂⁻ and NH₄⁺ from a dilute bath, whose free energy is +11 kJ/mol by ωB97M-V at 1 mol/L, from three waters round each.", "ωB97M-V": 73.9, "PBE0-D3(BJ)": 81.7, "r²SCAN-D4": 71.6, "LC-ωPBE-D3(BJ)": 99.4, "ωB97M-V in C-PCM": 83.0}], "agreement": {"margin": 4.0, "all methods": {"on_each_member's_sign": {"agree": 4, "disagree": 0}, "on_each_pair's_order": {"agree": 5, "disagree": 0, "too_close_to_tell": 1}}, "PBE0-D3(BJ) against ωB97M-V": {"on_each_member's_sign": {"agree": 4, "disagree": 0}, "on_each_pair's_order": {"agree": 5, "disagree": 0, "too_close_to_tell": 1}, "mean_difference": 3.95, "mean_absolute_difference_as_percent_of_the_mean_size": 5.1, "mean_absolute_difference_in_changes_between_members_as_percent_of_their_mean_size": 18.1}, "r²SCAN-D4 against ωB97M-V": {"on_each_member's_sign": {"agree": 4, "disagree": 0}, "on_each_pair's_order": {"agree": 5, "disagree": 0, "too_close_to_tell": 1}, "mean_difference": -1.48, "mean_absolute_difference_as_percent_of_the_mean_size": 2.9, "mean_absolute_difference_in_changes_between_members_as_percent_of_their_mean_size": 11.6}, "LC-ωPBE-D3(BJ) against ωB97M-V": {"on_each_member's_sign": {"agree": 4, "disagree": 0}, "on_each_pair's_order": {"agree": 5, "disagree": 0, "too_close_to_tell": 1}, "mean_difference": 18.6, "mean_absolute_difference_as_percent_of_the_mean_size": 24.1, "mean_absolute_difference_in_changes_between_members_as_percent_of_their_mean_size": 32.4}, "ωB97M-V in C-PCM against ωB97M-V": {"on_each_member's_sign": {"agree": 4, "disagree": 0}, "on_each_pair's_order": {"agree": 5, "disagree": 0, "too_close_to_tell": 1}, "mean_difference": 4.7, "mean_absolute_difference_as_percent_of_the_mean_size": 7.4, "mean_absolute_difference_in_changes_between_members_as_percent_of_their_mean_size": 26.4}, "CCSD(T) against ωB97M-V": {"on_each_member's_sign": {"agree": 3, "disagree": 0}, "on_each_pair's_order": {"agree": 3, "disagree": 0}, "mean_difference": 7.17, "mean_absolute_difference_as_percent_of_the_mean_size": 9.2, "mean_absolute_difference_in_changes_between_members_as_percent_of_their_mean_size": 3.4}}}, {"quantity": "the path's highest free energy above the separate reactants at 25 °C, in kJ/mol", "methods_and_checks": ["Each cluster is a free molecule, whose name gives the bond that breaks after a dash, or as atoms 1 and 2 of its SMILES, and one step's rate isn't a film's etch rate. The functionals' values are def2-TZVPD single points by PySCF 2.15.1, in SMD water unless another continuum is named, on B3LYP-D4's structures, which a learned potential proposed, and with B3LYP-D4's vibrations. Any CCSD(T) is Psi4 1.11's DLPNO, with MP2's correction to the basis limit and ωB97M-V's solvation. The separate reactants are the cluster alone, and the etchant with its waters, each at 1 mol/L but for water, which is pure. Every method's barrier is along the path whose top is the lowest found by ωB97M-V, though it may start from a minimum beside that path, and every method's highest free energy is on that same path, which needn't be the lowest by the other methods. These calculations missed their check against measurements. ωB97M-V's barriers are 13 kJ/mol (17%) off on average for molecules in water, and order 49 of 53 clearly different pairs rightly, but its differences are about as far off as the measured ones are large. Against films' etch rates it's 27 kJ/mol (30%) off for Si, Ge and their compounds, and 44 (54%) too low for metals' oxides. It orders only 24 of 35 clear pairs of films rightly, and wrongly makes nitride faster than silica in dilute HF, and Ge slower than Si in H₂O₂.", "The etchant's parts start together, and the cost of bringing them together from a dilute bath is left out."], "members": [{"member": "SiH₃–SiH₃", "ωB97M-V": 103.0, "PBE0-D3(BJ)": 104.6, "r²SCAN-D4": 104.6, "LC-ωPBE-D3(BJ)": 114.7, "CCSD(T)": 109.3, "ωB97M-V in C-PCM": 107.9}, {"member": "SiH₂(OH)–SiH₃", "ωB97M-V": 72.7, "PBE0-D3(BJ)": 78.1, "r²SCAN-D4": 70.9, "LC-ωPBE-D3(BJ)": 90.4, "CCSD(T)": 80.1, "ωB97M-V in C-PCM": 79.5}, {"member": "SiH(OH)₂–SiH₃", "ωB97M-V": 58.9, "PBE0-D3(BJ)": 59.9, "r²SCAN-D4": 55.5, "LC-ωPBE-D3(BJ)": 78.4, "CCSD(T)": 66.7, "ωB97M-V in C-PCM": 56.9}, {"member": "Si(OH)₃–SiH₃", "ωB97M-V": 73.9, "PBE0-D3(BJ)": 81.7, "r²SCAN-D4": 71.6, "LC-ωPBE-D3(BJ)": 99.4, "ωB97M-V in C-PCM": 83.0}], "agreement": {"margin": 4.0, "all methods": {"on_each_member's_sign": {"agree": 4, "disagree": 0}, "on_each_pair's_order": {"agree": 5, "disagree": 0, "too_close_to_tell": 1}}, "PBE0-D3(BJ) against ωB97M-V": {"on_each_member's_sign": {"agree": 4, "disagree": 0}, "on_each_pair's_order": {"agree": 5, "disagree": 0, "too_close_to_tell": 1}, "mean_difference": 3.95, "mean_absolute_difference_as_percent_of_the_mean_size": 5.1, "mean_absolute_difference_in_changes_between_members_as_percent_of_their_mean_size": 18.1}, "r²SCAN-D4 against ωB97M-V": {"on_each_member's_sign": {"agree": 4, "disagree": 0}, "on_each_pair's_order": {"agree": 5, "disagree": 0, "too_close_to_tell": 1}, "mean_difference": -1.48, "mean_absolute_difference_as_percent_of_the_mean_size": 2.9, "mean_absolute_difference_in_changes_between_members_as_percent_of_their_mean_size": 11.6}, "LC-ωPBE-D3(BJ) against ωB97M-V": {"on_each_member's_sign": {"agree": 4, "disagree": 0}, "on_each_pair's_order": {"agree": 5, "disagree": 0, "too_close_to_tell": 1}, "mean_difference": 18.6, "mean_absolute_difference_as_percent_of_the_mean_size": 24.1, "mean_absolute_difference_in_changes_between_members_as_percent_of_their_mean_size": 32.4}, "ωB97M-V in C-PCM against ωB97M-V": {"on_each_member's_sign": {"agree": 4, "disagree": 0}, "on_each_pair's_order": {"agree": 5, "disagree": 0, "too_close_to_tell": 1}, "mean_difference": 4.7, "mean_absolute_difference_as_percent_of_the_mean_size": 7.4, "mean_absolute_difference_in_changes_between_members_as_percent_of_their_mean_size": 26.4}, "CCSD(T) against ωB97M-V": {"on_each_member's_sign": {"agree": 3, "disagree": 0}, "on_each_pair's_order": {"agree": 3, "disagree": 0}, "mean_difference": 7.17, "mean_absolute_difference_as_percent_of_the_mean_size": 9.2, "mean_absolute_difference_in_changes_between_members_as_percent_of_their_mean_size": 3.4}}}]}